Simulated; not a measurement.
{"formula": "Fr3IF2", "space_group": "Immm", "property": "effective masses", "method": {"name": "r²SCAN+rVV10 without spin–orbit coupling or phonons, as the bare bands' conductivity masses, averaged over each edge's carriers at 300 K", "program": "The DFT code and BoltzTraP2 26.3.1", "known_error": "In our tests against HSE06 with spin–orbit coupling, r²SCAN's mean masses were 8% off for the electrons of 12 semiconductors and 13% off for the holes of nine, which were mostly too light."}, "notes": ["A carrier's mass is the harmonic mean over directions.", "The distance to the next band is the least at one k-point, among the states within 0.1 eV of the edge.", "Spin–orbit coupling on its heavy atoms can change the masses markedly.", "Values are capped at 50 mₑ. A heavier mass is only rough, and the interpolation's noise can make it far too light.", "Coordinates of k are in the reciprocal axes of the conventional cell.", "The remaining notes are on the crystal's structure and ground state.", "Nearly all the compounds of Fr from which the hull is built are copies of like elements' compounds, so a missing competing phase is likelier than usual.", "The gap of a halide in r²SCAN+rVV10 is typically 25 to 35% too narrow, by our tests.", "With spin–orbit coupling a gap in r²SCAN+rVV10 is usually too narrow, so it needn't be nearer the real one than the gap without."], "values": {"electron_mass_mₑ": 0.34, "electron_masses_by_direction_mₑ": {"along b": 0.32, "along a": 0.33, "along c": 0.37}, "electron_density_of_states_mass_mₑ": 0.33, "effective_density_of_conduction_states_at_300_K_per_cm3": 4.8e+18, "conduction_bottom_at": "Γ", "distance_to_the_next_conduction_band_eV": 1.14, "hole_mass_mₑ": 2.6, "hole_masses_by_direction_mₑ": {"along a": 1.4, "along b": 2.2, "along c": "over 50"}, "hole_density_of_states_mass_mₑ": 4.8, "effective_density_of_valence_states_at_300_K_per_cm3": 2.6e+20, "valence_top_at": "zone-boundary point k = (0, 0, 1)", "distance_to_the_next_valence_band_eV": 0.02}, "structure": {"cell": {"a": 5.166, "b": 6.036, "c": 14.973}, "sites": [["Fr", "2a", 0, 0, 0], ["Fr", "4j", 0.5, 0, 0.2871], ["I", "2c", 0.5, 0.5, 0], ["F", "4i", 0, 0, 0.1935]], "relaxed_in": "r²SCAN+rVV10", "starting_structure": "a guess, made by putting other elements into another crystal's structure, with its cell estimated from like compounds, by learned potentials and a fit to DFT's volumes"}, "ground_state": {"method": "r²SCAN+rVV10", "program": "dft", "energy_above_hull_meV_per_atom": 30, "magnetic_order": "none"}, "notes_on_the_results": {"notes": ["The valence band comes within 0.02 eV of its top at Γ too.", "Holes, whose edge lies at the zone-boundary point k = (0, 0, 1): 1.41 mₑ along a, 2.19 along b and 210 along c, with a harmonic mean of 2.56. Their band comes within 0.02 eV of that edge at Γ, where the gap counts as direct. Their density-of-states mass, with all bands and valleys, is 4.78 mₑ. At the edge's own wavevector, the next band lies 0.06 eV lower. Among the states within 0.1 eV of the edge, that vertical distance falls to about 0.02 eV."]}, "run_times": {"this_property": ["r²SCAN+rVV10 single point with band energies, 2 runs (6 atoms, 48 k-points): 31 s (bands at 48 k-points) and 37 s (bands at 74 k-points) on 4 vCPUs (Intel Xeon).", "r²SCAN+rVV10 single point with band energies, 4 runs (6 atoms, 48 k-points): from 23 s (bands at 265 k-points) to 37 s (bands at 320 k-points) on 16 vCPUs (Intel Xeon), summing to 2.0 min.", "BoltzTraP2, band interpolation and Boltzmann transport (6 atoms, 4 bands, 607 irreducible k-points): 23 s on 4 vCPUs (Intel Xeon).", "Together these used 38 vCPU-minutes."]}}